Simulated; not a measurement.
{"property": "the segregation of a surface solute to a step, and its effect on the step's energy", "crystal": "fcc Cu", "terrace": "(100)", "step": "the step along [011]", "guest": "Sb", "series": ["Solutes at the step along [011] on Cu(100), by the guest", "Sb as a solute at steps, by the surface and its step"], "method": "Plane-wave PAW DFT in VASP 6.6.1, in r²SCAN+rVV10, PBEsol and RPBE, with the datasets Cu and Sb (made for PBE), a cutoff of 400 eV and 0.3 eV of first-order Methfessel–Paxton smearing, from which the energies are extrapolated to none. In rVV10, b is 11.95. PBEsol relaxed the atoms, keeping their symmetry, until no force passed 0.020 eV/Å, with rough real-space projectors and 12 k-points in the whole zone. Each method's energy is a single point on that structure, stretched to the method's own bulk lattice, on 39 k-points in PBEsol and as dense a mesh in the others. The runs have no spin. There is no spin–orbit, zero-point or thermal term. No reconstruction was tried, though some real faces and edges have one. The slab is a (9 -1 1) vicinal face of 81 atoms, about 6 layers thick with its lowest 39 atoms held, whose terraces are 11.4 Å wide. It has one guest in each 7.6 Å along the steps. The k-mesh is about 1.4 times as dense each way as our usual one. All sites share that cell and k-mesh, and the single points have a dipole correction.", "definitions": "The guest took the place of one Cu atom in the top layer: in the terrace's middle, in the step's edge, or in its foot, which is the lower terrace's first bare row. It was also added against the step, where the next row would begin, and in each sort of hollow in the terrace's middle. Those slabs have one more Cu atom, which is counted at the bulk metal's energy, as if it came from a kink. Deeper sites, kinks and pairs of guests weren't tried, and any of them may lie lower. The binding is the lowest energy in the terrace's middle less the lowest at the step, so a positive one means that the guest gathers at steps. The ratio of occupancies is the Boltzmann factor of that alone, for dilute guests in equilibrium. The change in the step's energy is for moving one guest from the terraces to each 7.6 Å of step. Distances are PBEsol's, with the edge and the terrace's plane taken at the unrelaxed sites, and neighbours' coordinates are along the step, across it towards the lower terrace, and up from the terrace. A change in the work function is from the clean slab's, is converged only to about 0.04 eV, and is left out where a run's density hadn't settled enough for that.", "known_errors": "This method missed our check against 30 observations of whether a guest gathers at steps, which asked it to beat always guessing steps. The sign of r²SCAN+rVV10's binding was right in 27 of the 29 that it was run on, and PBEsol's and RPBE's in 28 of 30, exactly as many as by that guess. Every wrong sign was that of a binding within about 0.06 eV of zero, and r²SCAN+rVV10's for Fe in Pt compared unlike magnetic states. The test is weak: only two of the observed guests stay on terraces, several were seen as rows and not as single atoms, and it doesn't test the binding's size. Those counts are for our usual k-mesh. On a denser one, r²SCAN+rVV10's binding of S on Cu(100) goes from just under zero to 0.02 eV, which makes that sign wrong too. The cell's size is the largest numerical error that we found. In PBEsol tests of guests on Cu, Mo and Ru, terraces about 1.5 times as wide moved the binding by 0.01 to 0.12 eV, which is 5 to 40% of those over 0.1 eV. From five to seven layers, that of Cu in Mo ranged from 0.30 to 0.35 eV. From five to eight, that of In in Cu fell from 0.13 to 0.09 eV, though on a denser k-mesh only from 0.11 to 0.10. Denser meshes moved four guests' bindings by at most 0.02 eV (17%), but that of S on a thinner slab of Cu(100) from 0.03 to 0.06 eV. For 40 guests on Cu and Ag that we chose for their sensitivity to the mesh, one 1.4 times as dense each way as our usual one moved the bindings by a median of 0.03 eV and by at most 0.05 eV, and those over 0.1 eV by 4 to 30%. On Al, a mesh 1.7 times as dense each way as our usual one moved them by up to 0.05 eV, which took that of Ag from 0.25 to 0.20 eV (20%). Relaxing in each method moved those of In and O on Cu, which have no spin, by under 0.01 eV (5%). In r²SCAN+rVV10 it lowered that of Mo in Cu, whose moment differs between methods, by 0.03 eV (19%). Randomly moved starts found no lower site in four cases.", "binding_to_the_step_eV": {"r²SCAN+rVV10": 0.28, "PBEsol": 0.24, "RPBE": 0.24}, "agreement": "The methods agree on its sign, and their range is 13% of their mean.", "energies_relative_to_that_in_the_terrace_eV": {"in the edge": {"r²SCAN+rVV10": -0.28, "PBEsol": -0.24, "RPBE": -0.24}, "in the foot": {"r²SCAN+rVV10": 0.63, "PBEsol": 0.56, "RPBE": 0.48}, "added against the step": {"r²SCAN+rVV10": -0.08, "PBEsol": -0.03, "RPBE": -0.09}, "added on the terrace": {"r²SCAN+rVV10": 0.24, "PBEsol": 0.31, "RPBE": 0.14}}, "lowest_at_the_step": {"r²SCAN+rVV10": "in the edge", "PBEsol": "in the edge", "RPBE": "in the edge"}, "check_of_the_k_mesh": "On the relaxations' mesh, which is about 2.1 times as coarse each way, PBEsol's binding changes by +9 meV (4%), and its energies relative to the terrace by up to 81 meV.", "log10_of_the_ratio_of_the_best_step_site's_occupancy_to_the_best_terrace_site's": {"25 °C": {"r²SCAN+rVV10": 4.7, "PBEsol": 4.1, "RPBE": 4.1}, "200 °C": {"r²SCAN+rVV10": 2.9, "PBEsol": 2.6, "RPBE": 2.6}, "400 °C": {"r²SCAN+rVV10": 2.1, "PBEsol": 1.8, "RPBE": 1.8}}, "change_in_the_step's_energy_at_this_coverage_meV_per_ang": {"r²SCAN+rVV10": -36, "PBEsol": -32, "RPBE": -31}, "clean_step_energy_from_thicker_slabs_meV_per_ang": {"r²SCAN+rVV10": 71, "PBEsol": 65, "RPBE": 46}, "sites": [{"site": 1, "place": "in the terrace", "nearest_atoms": "4 Cu of the terrace at 2.61 to 2.63 Å and 4 Cu beneath the surface at 2.90 to 2.91 Å", "above_the_terrace's_plane_ang": 0.54, "energy_relative_to_that_in_the_terrace_eV": {"r²SCAN+rVV10": 0.0, "PBEsol": 0.0, "RPBE": 0.0}, "neighbours_from_the_guest_ang": ["Cu 0.00 2.55 -0.58", "Cu 2.56 0.00 -0.56", "Cu -2.56 0.00 -0.56", "Cu 0.00 -2.57 -0.54", "Cu -1.25 -1.26 -2.30", "Cu 1.25 -1.26 -2.30", "Cu -1.25 1.24 -2.32", "Cu 1.25 1.24 -2.32"]}, {"site": 2, "place": "in the edge", "nearest_atoms": "2 Cu of the edge at 2.60 Å, 1 Cu of the terrace at 2.65 Å, 2 Cu of the foot at 2.70 Å and 2 Cu beneath the surface at 2.80 Å", "beyond_the_edge_ang": 0.06, "above_the_edge_ang": 0.33, "energy_relative_to_that_in_the_terrace_eV": {"r²SCAN+rVV10": -0.28, "PBEsol": -0.24, "RPBE": -0.24}, "neighbours_from_the_guest_ang": ["Cu 2.57 -0.13 -0.39", "Cu -2.57 -0.13 -0.39", "Cu 0.00 -2.62 -0.37", "Cu -1.26 1.25 -2.03", "Cu 1.26 1.25 -2.03", "Cu -1.25 -1.32 -2.13", "Cu 1.25 -1.32 -2.13"]}, {"site": 3, "place": "in the foot", "nearest_atoms": "1 Cu of the terrace at 2.48 Å, 2 Cu of the edge at 2.57 Å, 2 Cu of the foot at 2.65 Å and 2 Cu beneath the surface at 2.83 Å", "beyond_the_edge_ang": 1.67, "above_the_edge_ang": -1.13, "energy_relative_to_that_in_the_terrace_eV": {"r²SCAN+rVV10": 0.63, "PBEsol": 0.56, "RPBE": 0.48}, "neighbours_from_the_guest_ang": ["Cu 0.00 2.40 -0.63", "Cu 1.31 -1.90 1.13", "Cu -1.31 -1.90 1.13", "Cu 2.55 -0.40 -0.58", "Cu -2.55 -0.40 -0.58", "Cu -1.25 0.84 -2.40", "Cu 1.25 0.84 -2.40", "Cu 0.00 -3.00 -0.65", "Cu 1.25 -1.66 -2.39", "Cu -1.25 -1.66 -2.39"]}, {"site": 4, "place": "added against the step", "nearest_atoms": "1 Cu of the edge at 2.61 Å, 2 Cu of the terrace at 2.61 Å and 2 Cu of the foot at 2.63 Å", "beyond_the_edge_ang": 2.54, "above_the_edge_ang": 0.15, "energy_relative_to_that_in_the_terrace_eV": {"r²SCAN+rVV10": -0.08, "PBEsol": -0.03, "RPBE": -0.09}, "neighbours_from_the_guest_ang": ["Cu 0.00 -2.60 -0.20", "Cu -1.28 1.28 -1.88", "Cu 1.28 1.28 -1.88", "Cu -1.31 -1.26 -1.90", "Cu 1.31 -1.26 -1.90"]}, {"site": 5, "place": "added on the terrace", "nearest_atoms": "4 Cu of the terrace at 2.54 Å", "above_the_terrace's_plane_ang": 1.77, "energy_relative_to_that_in_the_terrace_eV": {"r²SCAN+rVV10": 0.24, "PBEsol": 0.31, "RPBE": 0.14}, "neighbours_from_the_guest_ang": ["Cu 1.31 1.28 -1.76", "Cu -1.31 1.28 -1.76", "Cu 1.31 -1.32 -1.74", "Cu -1.31 -1.32 -1.74"]}], "clean_slab_in_PBEsol": {"work_function_eV": 4.59, "atom_of_the_terrace": {"neighbours_within_3.0_ang": 8, "filled_d_states'_centre_relative_to_the_Fermi_level_eV": -2.44}, "atom_of_the_foot": {"neighbours_within_3.0_ang": 10, "filled_d_states'_centre_relative_to_the_Fermi_level_eV": -2.66}, "atom_of_the_edge": {"neighbours_within_3.0_ang": 7, "filled_d_states'_centre_relative_to_the_Fermi_level_eV": -2.41}}, "bulk_lattices_ang": {"r²SCAN+rVV10": {"a": 3.571}, "PBEsol": {"a": 3.57}, "RPBE": {"a": 3.677}}, "run_times": ["r²SCAN+rVV10 fit of a bulk lattice, in VASP (1 atoms): 269 s on 16 vCPUs (AMD EPYC).", "PBEsol fit of a bulk lattice, in VASP (1 atoms): 50 s on 16 vCPUs (AMD EPYC).", "RPBE fit of a bulk lattice, in VASP (1 atoms): 55 s on 16 vCPUs (AMD EPYC).", "PBEsol relaxation of a slab, in VASP (27 atoms): 529 s on 16 vCPUs (AMD EPYC).", "PBEsol relaxation of a slab, in VASP, 5 runs (81 to 82 atoms): 1,170 to 3,142 s each on 32 vCPUs (AMD EPYC, Intel Xeon).", "PBEsol single point of a slab, in VASP, 7 runs (81 to 82 atoms): 843 to 2,351 s each on 32 vCPUs (AMD EPYC, Intel Xeon).", "r²SCAN+rVV10 single point of a slab, in VASP, 5 runs (81 to 82 atoms): 2,113 to 2,543 s each on 32 vCPUs (AMD EPYC, Intel Xeon).", "RPBE single point of a slab, in VASP, 5 runs (81 to 82 atoms): 1,103 to 2,309 s each on 32 vCPUs (AMD EPYC, Intel Xeon)."]}